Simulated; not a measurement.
{"series": "Paramagnetic pairs with a vacancy of Ge in rutile GeO₂, at the charge -2", "what_changes": "its partner (a small v is a vacancy)", "about": "These values are gathered from the members' own records, and the series may have further members that aren't given here. A pair of members is compared in the methods that have both. The methods disagree on it if two put it in opposite orders, each by more than any stated margin, and it's otherwise too close to tell if one is within that margin. Signs are counted likewise. A percentage is null where the mean size is within the margin. Agreement between methods doesn't show that they're right.", "quantities": [{"quantity": "the principal hyperfine coupling of ⁷³Ge, for the shell and along the axis where it's largest in HSE06, in MHz", "methods_and_checks": ["These are calculated by DFT in VASP, in HSE06, a dielectric-dependent PBE0, r²SCAN and PBEsol, all at HSE06's static structure, with no spin–orbit coupling. Even in the hybrids, a small isotropic part can be off by tens of per cent or more for that reason, as each record's tests on radicals show. Each cell has one k-point. For the same spin density a coupling goes as 1/S. Against measured couplings, HSE06's median error in size was 7% for nuclei other than transition-metal guests' own, which passed our check, and 39% for those, which missed it: d³ and d⁵ ions were too small, and the d⁷ and d⁸ ions of Co, Ni and Cu too large."], "members": [{"member": "As_Ge, S = 1/2", "HSE06": 11.6, "DD-PBE0": 11.5, "r²SCAN": 11.6, "PBEsol": 11.6}, {"member": "F_O, S = 1/2", "HSE06": 11.7, "DD-PBE0": 11.5, "r²SCAN": 11.7, "PBEsol": 11.5}, {"member": "H_i, S = 1/2", "HSE06": 11.1, "DD-PBE0": 11.0, "r²SCAN": 11.1, "PBEsol": 11.1}, {"member": "Sb_Ge, S = 1/2", "HSE06": 12.2, "DD-PBE0": 12.2, "r²SCAN": 12.1, "PBEsol": 11.2}, {"member": "Si_Ge, S = 1", "HSE06": 6.03, "DD-PBE0": 5.98, "r²SCAN": 5.95, "PBEsol": 5.69}], "agreement": {"margin": 1.0, "all methods": {"on_each_member's_sign": {"agree": 5, "disagree": 0}, "on_each_pair's_order": {"agree": 4, "disagree": 0, "too_close_to_tell": 6}}, "DD-PBE0 against HSE06": {"on_each_member's_sign": {"agree": 5, "disagree": 0}, "on_each_pair's_order": {"agree": 5, "disagree": 0, "too_close_to_tell": 5}, "mean_difference": -0.09, "mean_absolute_difference_as_percent_of_the_mean_size": 0.9, "mean_absolute_difference_in_changes_between_members_as_percent_of_their_mean_size": 3.5}, "r²SCAN against HSE06": {"on_each_member's_sign": {"agree": 5, "disagree": 0}, "on_each_pair's_order": {"agree": 4, "disagree": 0, "too_close_to_tell": 6}, "mean_difference": -0.036, "mean_absolute_difference_as_percent_of_the_mean_size": 0.3, "mean_absolute_difference_in_changes_between_members_as_percent_of_their_mean_size": 2.2}, "PBEsol against HSE06": {"on_each_member's_sign": {"agree": 5, "disagree": 0}, "on_each_pair's_order": {"agree": 4, "disagree": 0, "too_close_to_tell": 6}, "mean_difference": -0.308, "mean_absolute_difference_as_percent_of_the_mean_size": 2.9, "mean_absolute_difference_in_changes_between_members_as_percent_of_their_mean_size": 18.1}}}, {"quantity": "the principal hyperfine coupling of ¹⁷O, for the shell and along the axis where it's largest in HSE06, in MHz", "methods_and_checks": ["These are calculated by DFT in VASP, in HSE06, a dielectric-dependent PBE0, r²SCAN and PBEsol, all at HSE06's static structure, with no spin–orbit coupling. Even in the hybrids, a small isotropic part can be off by tens of per cent or more for that reason, as each record's tests on radicals show. Each cell has one k-point. For the same spin density a coupling goes as 1/S. Against measured couplings, HSE06's median error in size was 7% for nuclei other than transition-metal guests' own, which passed our check, and 39% for those, which missed it: d³ and d⁵ ions were too small, and the d⁷ and d⁸ ions of Co, Ni and Cu too large."], "members": [{"member": "As_Ge, S = 1/2", "HSE06": -318.0, "DD-PBE0": -319.0, "r²SCAN": -335.0, "PBEsol": -190.0}, {"member": "F_O, S = 1/2", "HSE06": -317.0, "DD-PBE0": -317.0, "r²SCAN": -329.0, "PBEsol": -186.0}, {"member": "H_i, S = 1/2", "HSE06": -317.0, "DD-PBE0": -317.0, "r²SCAN": -328.0, "PBEsol": -185.0}, {"member": "Sb_Ge, S = 1/2", "HSE06": -322.0, "DD-PBE0": -322.0, "r²SCAN": -348.0, "PBEsol": -202.0}, {"member": "Si_Ge, S = 1", "HSE06": -161.0, "DD-PBE0": -161.0, "r²SCAN": -174.0, "PBEsol": -101.0}], "agreement": {"margin": 1.0, "all methods": {"on_each_member's_sign": {"agree": 5, "disagree": 0}, "on_each_pair's_order": {"agree": 7, "disagree": 0, "too_close_to_tell": 3}}, "DD-PBE0 against HSE06": {"on_each_member's_sign": {"agree": 5, "disagree": 0}, "on_each_pair's_order": {"agree": 7, "disagree": 0, "too_close_to_tell": 3}, "mean_difference": -0.2, "mean_absolute_difference_as_percent_of_the_mean_size": 0.1, "mean_absolute_difference_in_changes_between_members_as_percent_of_their_mean_size": 0.6}, "r²SCAN against HSE06": {"on_each_member's_sign": {"agree": 5, "disagree": 0}, "on_each_pair's_order": {"agree": 7, "disagree": 0, "too_close_to_tell": 3}, "mean_difference": -15.8, "mean_absolute_difference_as_percent_of_the_mean_size": 5.5, "mean_absolute_difference_in_changes_between_members_as_percent_of_their_mean_size": 10.8}, "PBEsol against HSE06": {"on_each_member's_sign": {"agree": 5, "disagree": 0}, "on_each_pair's_order": {"agree": 7, "disagree": 0, "too_close_to_tell": 3}, "mean_difference": 114.0, "mean_absolute_difference_as_percent_of_the_mean_size": 39.8, "mean_absolute_difference_in_changes_between_members_as_percent_of_their_mean_size": 48.0}}}]}